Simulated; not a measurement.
{"series": "added HX (4.0 per nm², or 1/3 for each (1×1) cell of the unreconstructed face), on AlN(0001), with NH₂ on three in four of the top Al atoms and NH₃ on the rest", "what_changes": "the halogen X", "about": "These values are gathered from the members' own records, and the series may have further members that aren't given here. A pair of members is compared in the methods that have both. The methods disagree on it if two put it in opposite orders, each by more than any stated margin, and it's otherwise too close to tell if one is within that margin. Signs are counted likewise. A percentage is null where the mean size is within the margin. Agreement between methods doesn't show that they're right.", "quantities": [{"quantity": "the mean energy of HX(g) → HX(surface, split or whole), in eV", "methods_and_checks": ["r²SCAN+rVV10, on the lowest structures that a search on learned potentials and DFT's relaxations found. A mean or a change counts from the starting surface. RPBE, rev-vdW-DF2 and HSE06 are single points on the r²SCAN+rVV10 structures and lattice, and of those only rev-vdW-DF2 has dispersion. The cell keeps the untreated lattice, so a modified layer can be strained. Energies have no zero-point, thermal or spin–orbit terms, and none is a barrier. These values haven't been checked against measurements."], "members": [{"member": "F", "note": "The added atoms lie on the surface, and break none of its back bonds. Still whole: 0 of the 4 HF. Formed, and still on the surface: 4 NH₃.", "r²SCAN+rVV10": -1.98, "RPBE": -1.87, "rev-vdW-DF2": -1.89, "HSE06": -1.85}, {"member": "Cl", "note": "Back bonds broken in the cell: 3. Added atoms that lie beneath a neighbour, other than H on N, O or a halogen: 0. Atoms other than H, N, O, S and halogens that lie over 1.2 Å from the starting places that they best match: 1 Al (up to 4.6 Å; 1 lifted by over 1.5 Å, and at most 2.8). Still whole: 0 of the 4 HCl. New bonds to the starting surface's terminal groups aren't counted, though those can take part. Formed, and still on the surface: 2 NH₃ (1 bonded to an atom of the surface).", "r²SCAN+rVV10": -1.56, "RPBE": -1.1, "rev-vdW-DF2": -1.45, "HSE06": -1.35}], "agreement": {"margin": 0.03, "all methods": {"on_each_member's_sign": {"agree": 2, "disagree": 0}, "on_each_pair's_order": {"agree": 1, "disagree": 0}}, "RPBE against r²SCAN+rVV10": {"on_each_member's_sign": {"agree": 2, "disagree": 0}, "on_each_pair's_order": {"agree": 1, "disagree": 0}, "mean_difference": 0.285, "mean_absolute_difference_as_percent_of_the_mean_size": 16.1, "mean_absolute_difference_in_changes_between_members_as_percent_of_their_mean_size": 83.3}, "rev-vdW-DF2 against r²SCAN+rVV10": {"on_each_member's_sign": {"agree": 2, "disagree": 0}, "on_each_pair's_order": {"agree": 1, "disagree": 0}, "mean_difference": 0.1, "mean_absolute_difference_as_percent_of_the_mean_size": 5.6, "mean_absolute_difference_in_changes_between_members_as_percent_of_their_mean_size": 4.8}, "HSE06 against r²SCAN+rVV10": {"on_each_member's_sign": {"agree": 2, "disagree": 0}, "on_each_pair's_order": {"agree": 1, "disagree": 0}, "mean_difference": 0.17, "mean_absolute_difference_as_percent_of_the_mean_size": 9.6, "mean_absolute_difference_in_changes_between_members_as_percent_of_their_mean_size": 19.0}}}, {"quantity": "the rise of the vacuum level over the slab's inside, in eV", "methods_and_checks": [{"for": ["F"], "about": "r²SCAN+rVV10, on the lowest structures that a search on learned potentials and DFT's relaxations found. A mean or a change counts from the starting surface. RPBE, rev-vdW-DF2 and HSE06 are single points on the r²SCAN+rVV10 structures and lattice, and of those only rev-vdW-DF2 has dispersion. The cell keeps the untreated lattice, so a modified layer can be strained. Energies have no zero-point, thermal or spin–orbit terms, and none is a barrier. These values haven't been checked against measurements."}, {"for": ["Cl"], "about": "r²SCAN+rVV10, on the lowest structures that a search on learned potentials and DFT's relaxations found. A mean or a change counts from the starting surface. RPBE, rev-vdW-DF2 and HSE06 are single points on the r²SCAN+rVV10 structures and lattice, and of those only rev-vdW-DF2 has dispersion. The cell keeps the untreated lattice, so a modified layer can be strained. Energies have no zero-point, thermal or spin–orbit terms, and none is a barrier. These values haven't been checked against measurements. A rebuilt layer's shift of levels depends on the structure that its search ended in, which all the methods share. In 76 such layers a second search moved it by a mean 22% (0.24 eV) in r²SCAN+rVV10, and by up to 2 eV, with a change of sign. It moved 78 plain overlayers' shifts by a mean 4%, and seven of those by 0.05 to 0.5 eV."}], "members": [{"member": "F", "r²SCAN+rVV10": 0.14, "RPBE": 0.14, "rev-vdW-DF2": 0.11, "HSE06": 0.19}, {"member": "Cl", "r²SCAN+rVV10": 1.78, "RPBE": 1.78, "rev-vdW-DF2": 1.71, "HSE06": 1.84}], "agreement": {"margin": 0.03, "all methods": {"on_each_member's_sign": {"agree": 2, "disagree": 0}, "on_each_pair's_order": {"agree": 1, "disagree": 0}}, "RPBE against r²SCAN+rVV10": {"on_each_member's_sign": {"agree": 2, "disagree": 0}, "on_each_pair's_order": {"agree": 1, "disagree": 0}, "mean_difference": 0.0, "mean_absolute_difference_as_percent_of_the_mean_size": 0.0, "mean_absolute_difference_in_changes_between_members_as_percent_of_their_mean_size": 0.0}, "rev-vdW-DF2 against r²SCAN+rVV10": {"on_each_member's_sign": {"agree": 2, "disagree": 0}, "on_each_pair's_order": {"agree": 1, "disagree": 0}, "mean_difference": -0.05, "mean_absolute_difference_as_percent_of_the_mean_size": 5.2, "mean_absolute_difference_in_changes_between_members_as_percent_of_their_mean_size": 2.4}, "HSE06 against r²SCAN+rVV10": {"on_each_member's_sign": {"agree": 2, "disagree": 0}, "on_each_pair's_order": {"agree": 1, "disagree": 0}, "mean_difference": 0.055, "mean_absolute_difference_as_percent_of_the_mean_size": 5.7, "mean_absolute_difference_in_changes_between_members_as_percent_of_their_mean_size": 0.6}}}, {"quantity": "the energy to take off AlX₃(g), in eV", "methods_and_checks": ["r²SCAN+rVV10. Each value is one local removal from the lowest structure that a search found, with ligands from within 5 Å. What stays behind was only relaxed, so a value is an upper bound, and can jump by several eV between members with the atom that was within reach and how well its hole heals. All the methods share those structures, so their agreement doesn't make such a jump a trend in etching. None has been checked against a measurement. RPBE, rev-vdW-DF2 and HSE06 are single points on the r²SCAN+rVV10 structures and lattice, and of those only rev-vdW-DF2 has dispersion. The cell keeps the untreated lattice, so a modified layer can be strained. Energies have no zero-point, thermal or spin–orbit terms, and none is a barrier."], "members": [{"member": "F", "note": "Bonds cut: 4 Al–N and 3 Al–F. It had none of its 3 ligands, and took 3 from other atoms.", "r²SCAN+rVV10": 8.05, "RPBE": 6.68, "rev-vdW-DF2": 7.57, "HSE06": 7.41}, {"member": "Cl", "note": "Bonds cut: 4 Al–N. It had 1 of its 3 ligands, and took 2 from other atoms.", "r²SCAN+rVV10": 4.4, "RPBE": 2.38, "rev-vdW-DF2": 4.05, "HSE06": 3.53}], "agreement": {"margin": 0.03, "all methods": {"on_each_member's_sign": {"agree": 2, "disagree": 0}, "on_each_pair's_order": {"agree": 1, "disagree": 0}}, "RPBE against r²SCAN+rVV10": {"on_each_member's_sign": {"agree": 2, "disagree": 0}, "on_each_pair's_order": {"agree": 1, "disagree": 0}, "mean_difference": -1.7, "mean_absolute_difference_as_percent_of_the_mean_size": 27.2, "mean_absolute_difference_in_changes_between_members_as_percent_of_their_mean_size": 17.8}, "rev-vdW-DF2 against r²SCAN+rVV10": {"on_each_member's_sign": {"agree": 2, "disagree": 0}, "on_each_pair's_order": {"agree": 1, "disagree": 0}, "mean_difference": -0.415, "mean_absolute_difference_as_percent_of_the_mean_size": 6.7, "mean_absolute_difference_in_changes_between_members_as_percent_of_their_mean_size": 3.6}, "HSE06 against r²SCAN+rVV10": {"on_each_member's_sign": {"agree": 2, "disagree": 0}, "on_each_pair's_order": {"agree": 1, "disagree": 0}, "mean_difference": -0.755, "mean_absolute_difference_as_percent_of_the_mean_size": 12.1, "mean_absolute_difference_in_changes_between_members_as_percent_of_their_mean_size": 6.3}}}, {"quantity": "the energy to take off NH₃(g), in eV", "methods_and_checks": ["r²SCAN+rVV10. Each value is one local removal from the lowest structure that a search found, with ligands from within 5 Å. What stays behind was only relaxed, so a value is an upper bound, and can jump by several eV between members with the atom that was within reach and how well its hole heals. All the methods share those structures, so their agreement doesn't make such a jump a trend in etching. None has been checked against a measurement. RPBE, rev-vdW-DF2 and HSE06 are single points on the r²SCAN+rVV10 structures and lattice, and of those only rev-vdW-DF2 has dispersion. The cell keeps the untreated lattice, so a modified layer can be strained. Energies have no zero-point, thermal or spin–orbit terms, and none is a barrier."], "members": [{"member": "F", "note": "Bonds cut: none. It had 3 of its 3 ligands already.", "r²SCAN+rVV10": 0.39, "RPBE": 0.02, "rev-vdW-DF2": 0.35, "HSE06": 0.2}, {"member": "Cl", "note": "Bonds cut: 1 Al–N and 1 N–H. It had 2 of its 3 ligands, and took 1 from other atoms.", "r²SCAN+rVV10": 0.86, "RPBE": 0.24, "rev-vdW-DF2": 0.79, "HSE06": 0.59}], "agreement": {"margin": 0.03, "all methods": {"on_each_member's_sign": {"agree": 1, "disagree": 0, "too_close_to_tell": 1}, "on_each_pair's_order": {"agree": 1, "disagree": 0}}, "RPBE against r²SCAN+rVV10": {"on_each_member's_sign": {"agree": 1, "disagree": 0, "too_close_to_tell": 1}, "on_each_pair's_order": {"agree": 1, "disagree": 0}, "mean_difference": -0.495, "mean_absolute_difference_as_percent_of_the_mean_size": 79.2, "mean_absolute_difference_in_changes_between_members_as_percent_of_their_mean_size": 53.2}, "rev-vdW-DF2 against r²SCAN+rVV10": {"on_each_member's_sign": {"agree": 2, "disagree": 0}, "on_each_pair's_order": {"agree": 1, "disagree": 0}, "mean_difference": -0.055, "mean_absolute_difference_as_percent_of_the_mean_size": 8.8, "mean_absolute_difference_in_changes_between_members_as_percent_of_their_mean_size": 6.4}, "HSE06 against r²SCAN+rVV10": {"on_each_member's_sign": {"agree": 2, "disagree": 0}, "on_each_pair's_order": {"agree": 1, "disagree": 0}, "mean_difference": -0.23, "mean_absolute_difference_as_percent_of_the_mean_size": 36.8, "mean_absolute_difference_in_changes_between_members_as_percent_of_their_mean_size": 17.0}}}]}